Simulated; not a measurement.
{"material": "amorphous Si₇₄Al₁₈Y₈ oxide", "family": "silicate, aluminate and oxynitride glasses", "design": {"Al": 18, "Mg": 0, "Sr": 0, "La": 0, "Y": 8, "Sc": 0, "Ta": 0, "Ti": 0, "nitrogen": 0}, "nominal_atomic_percent": {"Si": 25.78, "Al": 6.27, "Y": 2.79, "O": 65.16}, "method": "One small cell of this glass, which a learned potential quenched from the melt. r²SCAN in the DFT code relaxed the atoms without spin, in a cell whose volume the potential had set, and HSE06 was run on the result. A gap lies between a cell's highest filled and lowest empty levels at Γ, so tail and defect states count. The formation energy is from the elements' crystals and O₂ and N₂ molecules, with no correction. The quench is many orders of magnitude faster than any real melt's, and the glass has no hydrogen or pores, so a deposited film may be denser or lighter. This composition may crystallise or unmix when it is really melted.", "check_against_measurements": "None of these values has been checked against measurements.", "atoms_in_the_cell": {"Al": 5, "O": 52, "Si": 20, "Y": 3}, "shows_crystalline_order": false, "formation_energy_ev_per_atom": -3.009, "r2scan_gap_ev": 4.416, "hse06_gap_ev": 5.518, "relaxation": {"converged": true, "steps": 7, "energy_change_ev": -0.103, "largest_force_left_ev_per_angstrom": 0.025}, "structure_from_the_learned_potential": {"cubic_cell_side_angstrom": 10.533, "positions_angstrom": {"Al": [[5.889, 2.308, 0.053], [4.712, 0.502, 8.397], [8.908, 9.181, 10.079], [7.888, 1.605, 9.224], [2.313, 5.049, 0.515]], "O": [[9.155, 5.79, 2.749], [4.299, 9.738, 2.007], [0.029, 1.973, 1.013], [1.976, 3.875, 4.979], [5.243, 7.478, 5.854], [2.311, 6.226, 5.701], [4.909, 9.779, 7.209], [9.412, 0.07, 5.604], [5.192, 3.776, 10.022], [0.053, 10.487, 2.675], [8.695, 8.92, 3.62], [5.121, 7.399, 2.834], [7.107, 6.625, 7.409], [4.259, 5.356, 1.34], [1.525, 0.61, 5.305], [0.722, 6.558, 3.979], [3.955, 0.001, 9.893], [6.493, 5.152, 2.797], [4.146, 4.23, 6.323], [8.488, 9.658, 1.139], [7.613, 2.342, 0.229], [10.246, 3.73, 9.542], [9.764, 4.875, 7.168], [0.552, 8.628, 5.245], [2.848, 8.555, 5.992], [4.875, 1.539, 1.364], [1.088, 5.722, 1.5], [7.299, 0.535, 4.359], [2.677, 8.084, 3.512], [10.381, 7.98, 1.886], [3.516, 2.011, 4.897], [4.033, 5.222, 3.893], [8.138, 5.161, 9.243], [7.509, 6.497, 4.794], [1.525, 2.12, 3.168], [0.137, 9.341, 9.94], [5.93, 2.37, 5.532], [2.268, 0.561, 1.29], [5.877, 6.354, 9.802], [6.173, 1.187, 9.104], [2.03, 3.392, 0.163], [8.948, 0.198, 8.961], [4.7, 9.548, 4.466], [3.245, 5.678, 9.713], [8.046, 7.833, 9.522], [0.013, 2.61, 5.298], [8.392, 2.763, 7.93], [4.061, 1.849, 7.516], [0.865, 1.424, 9.163], [7.492, 8.829, 5.931], [0.583, 10.041, 7.465], [8.386, 4.086, 4.488]], "Si": [[4.998, 5.782, 2.744], [4.4, 8.873, 6.02], [1.606, 2.189, 4.791], [3.799, 0.334, 0.896], [7.303, 6.525, 9.012], [4.441, 2.61, 6.178], [0.694, 2.662, 10.226], [0.124, 0.017, 8.899], [3.188, 4.948, 5.245], [8.181, 9.797, 4.845], [4.138, 8.633, 3.169], [9.141, 4.176, 8.457], [0.091, 6.511, 2.465], [4.729, 5.286, 10.197], [9.538, 9.305, 2.287], [1.861, 7.675, 4.921], [0.452, 10.106, 5.877], [6.851, 7.333, 6.007], [7.855, 5.381, 3.666], [0.958, 1.137, 2.046]], "Y": [[8.308, 2.244, 5.643], [5.278, 1.116, 3.727], [10.498, 4.822, 5.234]]}}, "structure_relaxed_by_dft": {"cubic_cell_side_angstrom": 10.533, "positions_angstrom": {"Al": [[5.905, 2.34, 0.046], [4.704, 0.526, 8.394], [8.962, 9.156, 10.091], [7.895, 1.579, 9.289], [2.289, 5.061, 0.471]], "O": [[9.199, 5.728, 2.849], [4.345, 9.76, 1.998], [0.036, 1.918, 0.976], [1.944, 3.892, 4.953], [5.253, 7.492, 5.864], [2.339, 6.248, 5.679], [4.924, 9.821, 7.182], [9.42, 0.058, 5.624], [5.205, 3.803, 10.008], [0.054, 10.453, 2.665], [8.679, 8.928, 3.615], [5.146, 7.403, 2.823], [7.125, 6.62, 7.412], [4.27, 5.377, 1.323], [1.508, 0.641, 5.329], [0.754, 6.594, 3.953], [3.923, 0.02, 9.883], [6.495, 5.147, 2.782], [4.125, 4.231, 6.303], [8.483, 9.694, 1.121], [7.613, 2.347, 0.268], [10.245, 3.728, 9.557], [9.729, 4.832, 7.161], [0.562, 8.636, 5.232], [2.855, 8.592, 5.97], [4.87, 1.566, 1.354], [1.065, 5.714, 1.476], [7.307, 0.539, 4.399], [2.706, 8.1, 3.486], [10.287, 7.945, 1.845], [3.497, 2.024, 4.898], [4.04, 5.214, 3.878], [8.108, 5.122, 9.251], [7.503, 6.482, 4.797], [1.474, 2.121, 3.159], [0.186, 9.348, 9.973], [5.901, 2.348, 5.548], [2.28, 0.545, 1.314], [5.874, 6.378, 9.781], [6.169, 1.195, 9.115], [2.042, 3.39, 0.149], [8.972, 0.188, 9.004], [4.723, 9.553, 4.458], [3.247, 5.69, 9.696], [8.103, 7.802, 9.526], [10.515, 2.624, 5.288], [8.389, 2.721, 7.965], [4.036, 1.882, 7.531], [0.892, 1.428, 9.146], [7.506, 8.819, 5.936], [0.589, 10.014, 7.485], [8.311, 4.051, 4.515]], "Si": [[4.997, 5.79, 2.724], [4.409, 8.884, 6.025], [1.571, 2.201, 4.777], [3.814, 0.352, 0.888], [7.319, 6.514, 9.021], [4.415, 2.616, 6.185], [0.707, 2.651, 10.219], [0.15, 0.014, 8.922], [3.174, 4.948, 5.221], [8.193, 9.795, 4.856], [4.172, 8.648, 3.152], [9.127, 4.146, 8.468], [0.091, 6.51, 2.464], [4.733, 5.304, 10.176], [9.509, 9.303, 2.272], [1.879, 7.685, 4.889], [0.469, 10.103, 5.9], [6.86, 7.328, 6.016], [7.837, 5.35, 3.683], [0.948, 1.11, 2.034]], "Y": [[8.308, 2.237, 5.693], [5.266, 1.123, 3.749], [10.453, 4.834, 5.225]]}}, "run_times": ["a learned potential's quench at 7 K/ps in LAMMPS, 4 melts to a run, 4 runs (399 atoms): 3,601 to 5,093 s each on 4 vCPUs (AMD EPYC).", "a learned potential's quench of 6 small cells in LAMMPS (80 atoms): 253 s on 4 vCPUs (AMD EPYC).", "r²SCAN relaxation, 6 runs (78 to 80 atoms): 27 to 56 s each on 16 vCPUs (AMD EPYC, Intel Xeon).", "r²SCAN single point, 6 runs (78 to 80 atoms): 6 to 12 s each on 16 vCPUs (AMD EPYC, Intel Xeon).", "HSE06 single point, 6 runs (78 to 80 atoms): 12 to 24 s each on 16 vCPUs (AMD EPYC, Intel Xeon)."]}